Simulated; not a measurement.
{"property": "nucleation of a metal on a surface: a small cluster, flat against heaped", "metal": "Ir", "atoms": 6, "substrate": "α-cristobalite SiO₂(101) with 4.9 NH₂ per nm²", "series": ["Ir clusters on α-cristobalite SiO₂(101) with 4.9 NH₂ per nm², by the number of atoms", "Clusters of 6 atoms on α-cristobalite SiO₂(101) with 4.9 NH₂ per nm², by the metal", "Clusters of 6 Ir atoms, by the substrate"], "slab": "The slab was cut from the bulk crystal, with two sheets of tetrahedra. Its lowest layers are held at the bulk's places, and their cut bonds are capped with H. Its top was annealed with the learned potential PET-MAD-S 1.6, and r²SCAN+rVV10 then chose among several forms. Its cell has 120 atoms. Its top sheet keeps the crystal's tilts. So a structure in which the slab's atoms have moved far can count some of that gain as binding.", "method": "Plane-wave PAW DFT, with a dipole correction, a 2×2 k-mesh and 0.03 eV of Gaussian smearing, from which the energies are extrapolated to none. r²SCAN+rVV10 (cutoff 570 eV) chose the structures. PBEsol (510 eV) and rev-vdW-DF2 (510 eV) relaxed those again wherever they give a value, with no wider search. All are on r²SCAN+rVV10's lattice. HSE06+D3(BJ) (510 eV) gives single points on r²SCAN+rVV10's structures. In the DFT code each final energy had a search for lower electronic states with collinear spins, which doesn't try every magnetic order. There is no spin–orbit, zero-point or thermal term, and no vibrations were calculated. The free atom is in each method's lowest state, which needn't be the real atom's.", "search": "The learned potentials PET-MAD-S v1.6.0 and PET-OMat-S v1.0.0 (with D3) and a third one relaxed 542 random, grown and altered starts, and any that split or came within 4.3 Å of its periodic image was dropped. r²SCAN+rVV10 at 450 eV on a 1×1 k-mesh shifted off Γ began to relax 14 of their low structures, and went on with 4, of which 3 had the full settings. A potential also chose some of the relaxations' steps, but every structure here ends on DFT's own forces (at most 0.06 eV/Å, or 0.08 in the other relaxed methods).", "definitions": "A cluster is heaped if an atom sits on top of others, or stands over 1.2 Å above one and clearly further from the slab, so an upright one counts. Any other is called flat, and can be tilted, puckered or even three-dimensional. Either may be a saddle. One under which a bond of the slab has parted counts apart, as reacted. Reactions, alloying and defects weren't searched for. But for their difference, the energies are of the lower of flat and heaped, and a positive binding is a gain.", "known_errors": "This method missed our own marks against measurements. In r²SCAN+rVV10, dimers' binding on metals had a median error of 47% (0.09 eV; always guessing the measured median gives 34%), too strong in 6 of 14, with the right sign in 10 of 11 changes over 0.1 eV. Lone atoms' binding, nearly all on metals, had a median error of 26% (0.53 eV; always guessing the measured median gives 15%), too strong in 21 of 26, with the right sign in 48 of 62 changes over 0.1 eV. Whether the flat cluster of six is the lower gave the observed wetting in 50 of 59 pairs, and wrongly said 'wets' in 9 and 'does not wet' in 0, while guessing that metals alone are wetted gets 50. No nitride, silica or passivated face was among these. A search of twice the effort from another seed, on 25 random pairs of this sort, ended over 0.1 eV lower for 8 of 129 structures and as much higher for 1 (by at most 1.2 eV, or 11% of that one's binding against free atoms). It found 6 forms that the first hadn't, and missed 3. With a denser mesh (and a metal one layer thicker) or a wider sheet, the binding per atom of 12 clusters of four against free atoms moved by at most 0.09 eV (2%). Heaped less flat moved by at most 0.11 eV (10% of its mean size), but for one case whose new search missed the lowest heap, by 2.0 eV.", "doubts": ["Some of these results are doubtful; see the notes after them."], "energies_eV": {"heaped less flat, for the whole cluster (positive if flat is lower)": {"r²SCAN+rVV10": -2.13, "PBEsol": -1.48, "rev-vdW-DF2": -1.91, "HSE06+D3(BJ)": -2.14}, "binding per atom, against lone adatoms": {"r²SCAN+rVV10": 1.48, "PBEsol": 1.45, "rev-vdW-DF2": 1.55, "HSE06+D3(BJ)": 1.13}, "binding of the last atom, against a lone adatom": {"r²SCAN+rVV10": 2.47, "PBEsol": 2.52, "rev-vdW-DF2": 2.64}, "energy per atom over the bulk metal": {"r²SCAN+rVV10": 3.06, "PBEsol": 3.12, "rev-vdW-DF2": 2.94}, "binding per atom, against free atoms": {"r²SCAN+rVV10": 4.52, "PBEsol": 5.25, "rev-vdW-DF2": 4.77, "HSE06+D3(BJ)": 4.02}, "binding against two clusters, of 4 and 2 atoms": {"r²SCAN+rVV10": 3.68, "PBEsol": 3.47, "rev-vdW-DF2": 3.62, "HSE06+D3(BJ)": 3.13}, "binding against two clusters, of 3 and 3 atoms": {"r²SCAN+rVV10": 3.47}}, "agreement_on_the_sign": {"heaped less flat, for the whole cluster (positive if flat is lower)": "all 4 methods agree", "binding per atom, against lone adatoms": "all 4 methods agree"}, "reacted_over_the_lowest_intact_in_r²SCAN+rVV10_eV": 0.1, "structures_in_r²SCAN+rVV10": {"surface_cell_ang": [[12.86, 0.0], [-2.05, 12.69]], "flat": {"shape": "three-dimensional", "raised_atoms": 0, "distances_between_neighbours_ang": [2.28, 2.28, 2.31, 2.33, 2.34, 2.34, 3.27, 3.31], "each_atom's_nearest_in_the_slab_ang": ["N 2.29, H 2.59", "N 2.13", "N 2.31", "H 2.98, N 3.32", "O 2.50, H 2.60, H 2.84", "N 2.11"], "heights_over_the_clean_slab's_highest_atom_but_H_ang": [0.91, 0.81, 1.38, 1.51, 0.71, 0.9], "largest_move_of_a_slab_atom_but_H_ang": 0.35, "bader_charge_e": -0.35, "atoms'_Hirshfeld_moments_muB": [-0.9, -0.2, -0.3, 0.4, 0.4, 0.5], "moment_of_the_cell_muB": 0.0, "highest_filled_and_lowest_empty_level_on_the_mesh_from_the_vacuum_eV": [-4.43, -3.77], "binding_within_the_cluster_lifted_off_and_frozen_eV": 20.74, "binding_of_that_frozen_cluster_to_the_slab_eV": 4.25, "distance_to_its_periodic_image_ang": 7.1, "atoms_from_its_middle_ang": ["Ir 2.59 -1.66 -0.12", "Ir 1.69 0.46 -0.23", "Ir 0.46 -2.51 0.34", "Ir -0.38 -0.34 0.47", "Ir -2.14 0.88 -0.33", "Ir -2.22 3.16 -0.13"], "nearest_slab_atoms_ang": ["N -2.71 4.82 -1.32", "N 0.93 1.98 -1.52", "N 4.58 -1.58 -1.26", "N -0.84 -4.00 -0.84", "H 3.72 1.83 -0.51", "O -3.19 0.62 -2.58", "H -0.02 2.16 -1.12", "H 4.71 -0.57 -1.15", "H -3.57 5.24 -0.97", "H -1.97 5.52 -1.23", "H 1.44 2.87 -1.49", "H -0.40 -4.90 -0.66", "H 0.10 4.56 -0.71", "H 5.32 -2.03 -0.74", "H -3.80 -1.41 -0.57", "H -1.80 -4.07 -0.52", "O 0.52 -2.48 -2.62", "Si 0.85 1.15 -3.07", "O 1.77 -0.16 -3.28", "Si -2.90 4.23 -2.99", "O -2.00 2.95 -3.32", "Si -0.72 -3.47 -2.51", "Si -2.13 1.36 -3.56", "N -4.67 -1.10 -1.01", "H -5.14 -0.52 -0.32", "N 4.60 2.04 -0.98"]}, "heaped": {"shape": "three-dimensional", "raised_atoms": 2, "distances_between_neighbours_ang": [2.34, 2.35, 2.39, 2.41, 2.42, 2.45, 2.45, 2.47, 2.49], "each_atom's_nearest_in_the_slab_ang": ["N 4.40", "N 2.24", "N 2.16", "N 2.16", "H 3.69", "H 3.12, H 3.24, O 3.33, N 3.45"], "heights_over_the_clean_slab's_highest_atom_but_H_ang": [3.47, 0.94, 1.44, 1.2, 3.23, 1.7], "largest_move_of_a_slab_atom_but_H_ang": 0.5, "bader_charge_e": -0.33, "atoms'_Hirshfeld_moments_muB": [1.1, 0.6, 0.8, 0.3, 1.2, 1.5], "moment_of_the_cell_muB": 6.0, "highest_filled_and_lowest_empty_level_on_the_mesh_from_the_vacuum_eV": [-3.85, -3.18], "binding_within_the_cluster_lifted_off_and_frozen_eV": 23.83, "binding_of_that_frozen_cluster_to_the_slab_eV": 3.3, "distance_to_its_periodic_image_ang": 9.9, "atoms_from_its_middle_ang": ["Ir 0.58 0.85 1.47", "Ir 0.74 -1.30 -1.06", "Ir -1.62 -0.71 -0.55", "Ir 1.39 0.94 -0.80", "Ir -0.13 -1.36 1.24", "Ir -0.95 1.57 -0.30"], "nearest_slab_atoms_ang": ["N 2.46 2.02 -2.33", "N -3.35 -0.38 -1.81", "N 0.57 -3.41 -1.80", "H -3.79 0.41 -1.35", "H 2.14 2.99 -2.25", "H 3.45 2.03 -2.05", "H -0.37 -3.74 -1.57", "H 1.26 -3.97 -1.30", "H -4.04 -1.14 -1.78", "Si 0.84 -3.11 -3.49", "O 2.26 -2.36 -3.54", "H -1.27 4.38 -1.63", "H -2.83 -3.28 -2.14", "Si -2.94 0.04 -3.46", "O -1.62 0.94 -3.50", "O -0.40 -2.27 -4.04", "Si 2.34 1.41 -3.98"]}, "reacted": {"shape": "three-dimensional", "distances_between_neighbours_ang": [2.29, 2.42, 2.43, 2.43, 2.46, 2.49, 2.5, 2.54, 2.6, 2.66, 3.1], "each_atom's_nearest_in_the_slab_ang": ["H 1.61, N 2.03", "N 2.25, O 2.27", "N 2.14", "N 2.17", "H 3.64", "H 2.38"], "heights_over_the_clean_slab's_highest_atom_but_H_ang": [1.03, 0.54, 1.12, 0.93, 2.72, 2.69], "slab_bonds_parted": {"H–N": 1}, "largest_move_of_a_slab_atom_but_H_ang": 0.68, "bader_charge_e": 0.25, "atoms'_Hirshfeld_moments_muB": [0.1, 0.0, 0.6, 0.0, 0.3, 1.0], "moment_of_the_cell_muB": 2.0, "highest_filled_and_lowest_empty_level_on_the_mesh_from_the_vacuum_eV": [-3.76, -3.21], "distance_to_its_periodic_image_ang": 8.0, "atoms_from_its_middle_ang": ["Ir 1.31 0.64 -0.48", "Ir -1.01 -0.16 -0.97", "Ir -0.09 -2.46 -0.39", "Ir -0.70 2.39 -0.58", "Ir -0.48 0.76 1.22", "Ir 0.97 -1.18 1.19"], "nearest_slab_atoms_ang": ["H 2.34 -0.59 -0.67", "N 2.40 1.40 -2.01", "N 0.20 -4.34 -1.36", "N -1.43 4.06 -1.75", "N -3.07 -1.03 -1.27", "O -1.59 -0.12 -3.16", "H 2.27 2.41 -2.03", "H 0.88 -4.81 -0.77", "H -2.35 4.27 -1.36", "H -0.69 -4.86 -1.33", "H -2.96 -1.94 -0.84", "H -0.83 4.87 -1.55", "H 1.47 4.10 -1.11", "H -3.82 -0.53 -0.80", "Si -3.03 -0.88 -3.00", "Si 0.71 -3.96 -3.00", "O -0.60 2.35 -3.73", "Si 2.31 0.63 -3.50", "Si -1.52 3.64 -3.46", "O -0.55 -3.13 -3.56", "Si -0.64 0.79 -4.12"]}}, "states_in_HSE06+D3(BJ)": {"flat": {"moment_of_the_cell_muB": 0.0, "highest_filled_and_lowest_empty_level_on_the_mesh_from_the_vacuum_eV": [-4.86, -3.38]}, "heaped": {"moment_of_the_cell_muB": 6.0, "highest_filled_and_lowest_empty_level_on_the_mesh_from_the_vacuum_eV": [-4.12, -2.74]}, "clean slab": {"band_edges_from_the_vacuum_on_a_2x2_mesh_through_Gamma_eV": [-6.7, -0.61]}, "D3's_part_of_heaped_less_flat_which_can_jump_with_coordination_eV": 0.52}, "lone_adatom": {"binding_against_the_free_atom_eV": {"r²SCAN+rVV10": 3.04, "PBEsol": 3.8, "rev-vdW-DF2": 3.22, "HSE06+D3(BJ)": 2.88}, "in_r²SCAN+rVV10": {"each_atom's_nearest_in_the_slab_ang": ["N 2.04, N 2.11"], "heights_over_the_clean_slab's_highest_atom_but_H_ang": [0.09], "largest_move_of_a_slab_atom_but_H_ang": 0.74, "bader_charge_e": -0.22, "atoms'_Hirshfeld_moments_muB": [1.0], "moment_of_the_cell_muB": 1.0, "highest_filled_and_lowest_empty_level_on_the_mesh_from_the_vacuum_eV": [-3.87, -2.85]}}, "free_atom's_unpaired_electrons": {"r²SCAN+rVV10": 3.0, "PBEsol": 3.0, "rev-vdW-DF2": 3.0, "HSE06+D3(BJ)": 3.0}, "bulk_metal_cohesive_energy_eV": {"r²SCAN+rVV10": 7.58, "PBEsol": 8.38, "rev-vdW-DF2": 7.71}, "clean_slab_in_r²SCAN+rVV10": {"band_edges_from_the_vacuum_on_a_2x2_mesh_through_Gamma_eV": [-5.94, -0.5]}, "other_runs": "Those of the lone adatom, the clean slab and the other references are in this pair's record of two atoms, and each smaller cluster's in its own.", "notes_on_the_results": {"doubts": ["Under the flat cluster of 5, a slab atom over 4.5 Å away moved by 0.8 Å, so its energy may include a change of the surface itself.", "Under the heaped cluster of 5, a slab atom over 4.5 Å away moved by 1.4 Å, so its energy may include a change of the surface itself.", "Under the heaped cluster, a slab atom over 4.5 Å away moved by 1.1 Å, so its energy may include a change of the surface itself.", "The lowest cluster of 2 lies at another depth than this size's, by over 1.5 Å. So a binding that counts from such a one includes a change of place, and can be large and of either sign.", "With 2, 4 and 5 Ir a reacted structure lies lower in r²SCAN+rVV10, so the intact ones that the energies use are only metastable.", "The program questioned the state or energy of the flat cluster in r²SCAN+rVV10 (unconfirmed_state), the heaped cluster in PBEsol (saddle_point) and the heaped cluster in rev-vdW-DF2 (saddle_point)."]}, "run_times": ["relaxations with a learned potential, and not DFT, 4 runs (126 atoms): 1 to 48 s each on one shared H100.", "search for a cluster's structures on the learned potential PET-MAD-S v1.6.0 (126 atoms): 1,581 s on 8 vCPUs (AMD EPYC).", "search for a cluster's structures on the learned potential PET-OMat-S v1.0.0 (126 atoms): 1,078 s on 8 vCPUs (AMD EPYC).", "r²SCAN+rVV10 points of a first look at a cluster, in the DFT code, 7 runs (126 atoms): 345 to 703 s each on 8 vCPUs (AMD EPYC 9755, Intel Xeon).", "r²SCAN+rVV10 points of a first look at a cluster (first steps chosen on PET-MAD-S v1.6.0, corrected to them), in the DFT code, 4 runs (126 atoms): 303 to 704 s each on 8 vCPUs (AMD EPYC, AMD EPYC 9755, Intel Xeon).", "r²SCAN+rVV10 points of a first look at a cluster (first steps chosen on PET-OMat-S v1.0.0, corrected to them), in the DFT code, 3 runs (126 atoms): 299 to 621 s each on 8 vCPUs (AMD EPYC, AMD EPYC 9755, Intel Xeon).", "r²SCAN+rVV10 points that relax a cluster, in the DFT code, 4 runs (126 atoms): 311 to 485 s each on 8 vCPUs (AMD EPYC 9755, Intel Xeon).", "r²SCAN+rVV10 points that relax a cluster, with the search for lower states, in the DFT code, 3 runs (126 atoms): 422 to 1,910 s each on 16 vCPUs (AMD EPYC, Intel Xeon 6975P-C).", "PBEsol points that relax a cluster, with the search for lower states, in the DFT code, 2 runs (126 atoms): 1,078 to 1,293 s each on 16 vCPUs (Intel Xeon).", "rev-vdW-DF2 points that relax a cluster, with the search for lower states, in the DFT code, 2 runs (126 atoms): 509 to 747 s each on 16 vCPUs (AMD EPYC, Intel Xeon 6975P-C).", "HSE06+D3(BJ) single point of a cluster on its slab, with the search for lower states, in the DFT code, 2 runs (126 atoms): 4,043 to 6,554 s each on 32 vCPUs (Intel Xeon).", "r²SCAN+rVV10 single points of a cluster lifted off its slab, with the search for lower states, in the DFT code, 2 runs (6 atoms): 1,507 to 1,757 s each on 8 vCPUs (AMD EPYC 9755, Intel Xeon)."]}